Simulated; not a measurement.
{"formula": "Np2ONS", "space_group": "P3m1", "property": "Bader charges", "method": {"name": "r²SCAN, with Bader's analysis of the density", "program": "our DFT code", "known_error": "In our tests on over 100 crystals, our DFT code's and VASP's mean charges of an element differed by 0.01 e in the median, and by about 0.3 e at most, in perchlorates, where our DFT code's match a calculation with all the electrons."}, "notes": ["Sites are numbered by element in the order of the structure's list, and are given only where an element's atoms differ by 0.05 e or more.", "A Bader charge is not an oxidation state: in a salt it's usually smaller, and in an alloy it also counts how the atoms share the space.", "Our own script averages the atoms' charges, and gives any maximum of the density on a bond between two like atoms of a non-metal or metalloid to those atoms.", "The values leave out spin–orbit coupling.", "The remaining notes are on the crystal's structure and ground state.", "A partly filled 5f shell has several states in r²SCAN, and a calculation can end in one that is up to 0.1 eV per atom above the lowest, with another gap and another ranking of the magnetic orders.", "The ground state's moments on neptunium are the spins alone, without the orbital moments that spin–orbit coupling brings. The real moments on neptunium, and their order, may be quite different, or they may vanish.", "r²SCAN puts the filled 5f levels of neptunium too high and the empty ones too low, so the real gap may be much wider than r²SCAN's.", "The ground state's two gaps alone don't show whether spin–orbit coupling has inverted the bands.", "With spin–orbit coupling a gap in r²SCAN is usually too narrow, unless the bands are inverted, so it needn't be nearer the real one than the gap without.", "r²SCAN can choose the wrong magnetic order, or give one to a crystal that really has none."], "structure": {"cell": {"a": 3.894, "c": 6.658}, "sites": [["Np", "1a", 0, 0, 0], ["Np", "1b", "1/3", "2/3", 0.4307], ["O", "1a", 0, 0, 0.343], ["N", "1b", "1/3", "2/3", 0.0849], ["S", "1c", "2/3", "1/3", 0.7095]], "relaxed_in": "r²SCAN", "starting_structure": "a guess, made by putting other elements into another crystal's structure, and relaxing or resizing it with learned potentials"}, "values": {"mean_charges_e": {"Np": 2.09, "O": -1.32, "N": -1.59, "S": -1.27}, "charges_of_unlike_sites_e": {"Np1": 2.12, "Np2": 2.06}, "mean_basin_volumes_Å3": {"Np": 18.3, "O": 11.9, "N": 14.3, "S": 24.5}}, "ground_state": {"method": "r²SCAN", "program": "our DFT code", "energy_above_hull_meV_per_atom": 0, "magnetic_order": "ferromagnetic"}, "run_times": {"this_property": ["Our DFT code, r²SCAN single point with Bader charges (5 atoms, 576 k-points, spin-polarised): 1.8 min on 4 vCPUs (Intel Xeon)."]}}